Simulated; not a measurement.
{"property": "nucleation of a metal on a surface: a small cluster, flat against heaped", "metal": "Sn", "atoms": 2, "substrate": "bare Ge(100), with buckled dimers (p(2×2))", "series": ["Sn clusters on bare Ge(100), with buckled dimers (p(2×2)), by the number of atoms", "Clusters of 2 atoms on bare Ge(100), with buckled dimers (p(2×2)), by the metal", "Clusters of 2 Sn atoms, by the substrate"], "slab": "The slab was cut from the bulk crystal, with 7 atomic layers and an H-capped back. The lowest 2 layers and their H are held. Its cell has 72 atoms. The p(2×2) buckling stands in for the real face's closely related c(4×2).", "method": "Plane-wave PAW DFT, with a dipole correction, a 2×2 k-mesh shifted off Γ and 0.03 eV of Gaussian smearing, from which the energies are extrapolated to none. r²SCAN+rVV10 (cutoff 510 eV) chose the structures. PBEsol (510 eV) and rev-vdW-DF2 (510 eV) relaxed those again wherever they give a value, with no wider search. All are on r²SCAN+rVV10's lattice. HSE06+D3(BJ) (510 eV) gives single points on r²SCAN+rVV10's structures. In the DFT code each final energy had a search for lower electronic states with collinear spins, which doesn't try every magnetic order. There is no spin–orbit, zero-point or thermal term, and no vibrations were calculated. The free atom is in each method's lowest state, which needn't be the real atom's.", "search": "The learned potentials PET-MAD-S v1.6.0 and PET-OMat-S v1.0.0 (with D3) and a third one relaxed 350 random, grown and altered starts, and any that split or came within 4.3 Å of its periodic image was dropped. r²SCAN+rVV10 at 450 eV on a 1×1 k-mesh shifted off Γ began to relax 10 of their low structures, and went on with 3, of which 1 had the full settings. A potential also chose some of the relaxations' steps, but every structure here ends on DFT's own forces (at most 0.06 eV/Å, or 0.08 in the other relaxed methods).", "definitions": "A cluster is heaped if an atom sits on top of others, or stands over 1.2 Å above one and clearly further from the slab, so an upright one counts. Any other is called flat, and can be tilted, puckered or even three-dimensional. Either may be a saddle. One under which a bond of the slab has parted counts apart, as reacted. Reactions, alloying and defects weren't searched for. But for their difference, the energies are of the lower of flat and heaped, and a positive binding is a gain.", "known_errors": "This method missed our own marks against measurements. In r²SCAN+rVV10, dimers' binding on metals had a median error of 47% (0.09 eV; always guessing the measured median gives 34%), too strong in 6 of 14, with the right sign in 10 of 11 changes over 0.1 eV. Lone atoms' binding, nearly all on metals, had a median error of 26% (0.53 eV; always guessing the measured median gives 15%), too strong in 21 of 26, with the right sign in 48 of 62 changes over 0.1 eV. Whether the flat cluster of six is the lower gave the observed wetting in 50 of 59 pairs, and wrongly said 'wets' in 9 and 'does not wet' in 0, while guessing that metals alone are wetted gets 50. No nitride, silica or passivated face was among these. A search of twice the effort from another seed, on 25 random pairs of this sort, ended over 0.1 eV lower for 8 of 129 structures and as much higher for 1 (by at most 1.2 eV, or 11% of that one's binding against free atoms). It found 6 forms that the first hadn't, and missed 3. With a denser mesh (and a metal one layer thicker) or a wider sheet, the binding per atom of 12 clusters of four against free atoms moved by at most 0.09 eV (2%). Heaped less flat moved by at most 0.11 eV (10% of its mean size), but for one case whose new search missed the lowest heap, by 2.0 eV.", "doubts": ["Some of these results are doubtful; see the notes after them."], "energies_eV": {"binding per atom, against lone adatoms": {"r²SCAN+rVV10": 0.34, "rev-vdW-DF2": 0.26, "HSE06+D3(BJ)": 0.27}, "binding of the last atom, against a lone adatom": {"r²SCAN+rVV10": 0.68, "rev-vdW-DF2": 0.53, "HSE06+D3(BJ)": 0.54}, "binding per atom, against free atoms": {"r²SCAN+rVV10": 3.53, "PBEsol": 3.66, "rev-vdW-DF2": 3.36, "HSE06+D3(BJ)": 3.48}}, "agreement_on_the_sign": {"binding per atom, against lone adatoms": "all 4 methods agree"}, "forms_not_found": {"heaped": "Of the heaped structures that r²SCAN+rVV10 followed, 2 became flat."}, "structures_in_r²SCAN+rVV10": {"surface_cell_ang": [[11.31, 0.0], [0.0, 11.31]], "flat": {"shape": "a line", "raised_atoms": 0, "distances_between_neighbours_ang": [3.02], "each_atom's_nearest_in_the_slab_ang": ["Ge 2.71, Ge 2.74, Ge 2.86", "Ge 2.71, Ge 2.74, Ge 2.86"], "heights_over_the_clean_slab's_highest_atom_but_H_ang": [0.89, 0.89], "largest_move_of_a_slab_atom_but_H_ang": 0.97, "bader_charge_e": 0.51, "atoms'_Hirshfeld_moments_muB": [0.0, 0.0], "moment_of_the_cell_muB": 0.0, "highest_filled_and_lowest_empty_level_on_the_mesh_from_the_vacuum_eV": [-4.8, -4.21], "binding_within_the_cluster_lifted_off_and_frozen_eV": 2.34, "binding_of_that_frozen_cluster_to_the_slab_eV": 4.72, "distance_to_its_periodic_image_ang": 9.3, "atoms_from_its_middle_ang": ["Sn -1.01 1.12 0.00", "Sn 1.01 -1.12 0.00"], "nearest_slab_atoms_ang": ["Ge -3.30 0.56 -1.34", "Ge 3.30 -0.56 -1.34", "Ge 0.64 -3.42 -1.44", "Ge -0.64 3.42 -1.44", "Ge -1.48 1.47 -2.80", "Ge 1.48 -1.47 -2.80"]}}, "states_in_HSE06+D3(BJ)": {"flat": {"moment_of_the_cell_muB": 2.0, "highest_filled_and_lowest_empty_level_on_the_mesh_from_the_vacuum_eV": [-4.85, -4.01]}, "clean slab": {"band_edges_from_the_vacuum_on_a_2x2_mesh_through_Gamma_eV": [-5.05, -4.41]}}, "lone_adatom": {"binding_against_the_free_atom_eV": {"r²SCAN+rVV10": 3.19, "PBEsol": 3.29, "rev-vdW-DF2": 3.1, "HSE06+D3(BJ)": 3.21}, "in_r²SCAN+rVV10": {"each_atom's_nearest_in_the_slab_ang": ["Ge 2.68, Ge 2.77, Ge 2.83"], "heights_over_the_clean_slab's_highest_atom_but_H_ang": [0.8], "largest_move_of_a_slab_atom_but_H_ang": 0.51, "bader_charge_e": 0.43, "atoms'_Hirshfeld_moments_muB": [0.0], "moment_of_the_cell_muB": 0.0, "highest_filled_and_lowest_empty_level_on_the_mesh_from_the_vacuum_eV": [-4.84, -4.37]}}, "free_atom's_unpaired_electrons": {"r²SCAN+rVV10": 2.0, "PBEsol": 2.0, "rev-vdW-DF2": 2.0, "HSE06+D3(BJ)": 2.0}, "clean_slab_in_r²SCAN+rVV10": {"band_edges_from_the_vacuum_on_a_2x2_mesh_through_Gamma_eV": [-4.95, -4.65]}, "notes_on_the_results": {"doubts": ["The program questioned the state or energy of the free atom in PBEsol (fractionally_occupied_shell) and the free atom in rev-vdW-DF2 (fractionally_occupied_shell)."]}, "run_times": ["relaxations with a learned potential, and not DFT, 5 runs (73 to 74 atoms): 1 to 7 s each on one shared H100.", "search for a cluster's structures on the learned potential PET-MAD-S v1.6.0, 2 runs (73 to 74 atoms): 146 to 327 s each on 8 vCPUs (AMD EPYC).", "search for a cluster's structures on the learned potential PET-OMat-S v1.0.0, 2 runs (73 to 74 atoms): 108 to 292 s each on 8 vCPUs (AMD EPYC).", "r²SCAN+rVV10 points of a first look at a cluster, in the DFT code, 8 runs (73 to 74 atoms): 12 to 17 s each on one H100.", "r²SCAN+rVV10 points of a first look at a cluster (first steps chosen on PET-MAD-S v1.6.0, corrected to them), in the DFT code, 5 runs (73 to 74 atoms): 20 to 22 s each on one H100.", "r²SCAN+rVV10 points of a first look at a cluster (first steps chosen on PET-OMat-S v1.0.0, corrected to them), in the DFT code, 5 runs (73 to 74 atoms): 17 to 28 s each on one H100.", "r²SCAN+rVV10 points that relax a cluster (first steps chosen on PET-MAD-S v1.6.0, corrected to them), in the DFT code, 3 runs (73 to 74 atoms): 23 to 38 s each on one H100.", "r²SCAN+rVV10 points that relax a cluster (first steps chosen on PET-OMat-S v1.0.0, corrected to them), in the DFT code, 3 runs (73 to 74 atoms): 13 to 71 s each on one H100.", "r²SCAN+rVV10 points that relax a cluster, with the search for lower states (first steps chosen on PET-MAD-S v1.6.0, corrected to them), in the DFT code (74 atoms): 34 s on one H100.", "PBEsol points that relax a cluster, with the search for lower states (first steps chosen on PET-MAD-S v1.6.0, corrected to them), in the DFT code (74 atoms): 46 s on one H100.", "rev-vdW-DF2 points that relax a cluster, with the search for lower states (first steps chosen on PET-MAD-S v1.6.0, corrected to them), in the DFT code (74 atoms): 43 s on one H100.", "HSE06+D3(BJ) single point of a cluster on its slab, with the search for lower states, in the DFT code, 2 runs (73 to 74 atoms): 45 to 57 s each on one H100.", "r²SCAN+rVV10 single points of a cluster lifted off its slab, with the search for lower states, in the DFT code (2 atoms): 9 s on one H100.", "r²SCAN+rVV10 relaxation of a clean slab (72 atoms): 172 s on 16 vCPUs (AMD EPYC).", "test of whether clusters break a slab's bonds, on the learned potential PET-MAD-S v1.6.0 (76 atoms): 70 s on 4 vCPUs (Intel Xeon).", "test of whether clusters break a slab's bonds, on the learned potential PET-OMat-S v1.0.0 (76 atoms): 58 s on 4 vCPUs (Intel Xeon).", "drawing of a cluster's random starts, 14 runs (73 to 78 atoms): 3 to 4 s each on 4 vCPUs (AMD EPYC, Intel Xeon).", "r²SCAN+rVV10 points that relax a cluster, with the search for lower states (first steps chosen on PET-OMat-S v1.0.0, corrected to them), in the DFT code (73 atoms): 26 s on one H100.", "PBEsol relaxation of a clean slab, 2 runs (72 atoms): 30 to 645 s each on 16 vCPUs (AMD EPYC, Intel Xeon).", "PBEsol points that relax a cluster, with the search for lower states (first steps chosen on PET-OMat-S v1.0.0, corrected to them), in the DFT code (73 atoms): 22 s on one H100.", "rev-vdW-DF2 relaxation of a clean slab, 2 runs (72 atoms): 38 to 236 s each on 16 vCPUs (AMD EPYC).", "rev-vdW-DF2 points that relax a cluster, with the search for lower states (first steps chosen on PET-OMat-S v1.0.0, corrected to them), in the DFT code (73 atoms): 32 s on one H100.", "r²SCAN+rVV10 single point of a clean slab, with the search for lower states, in the DFT code (72 atoms): 139 s on 16 vCPUs (AMD EPYC).", "r²SCAN+rVV10 states of a free atom in the DFT code (1 atoms): 259 s on 8 vCPUs (AMD EPYC).", "r²SCAN+rVV10 single point of a clean slab, for its band edges, in the DFT code (72 atoms): 9 s on one H200.", "PBEsol single point of a clean slab, with the search for lower states, in the DFT code (72 atoms): 320 s on 16 vCPUs (Intel Xeon).", "PBEsol states of a free atom in the DFT code (1 atoms): 78 s on 8 vCPUs (AMD EPYC).", "rev-vdW-DF2 single point of a clean slab, with the search for lower states, in the DFT code (72 atoms): 114 s on 16 vCPUs (AMD EPYC).", "rev-vdW-DF2 states of a free atom in the DFT code (1 atoms): 86 s on 8 vCPUs (AMD EPYC).", "HSE06+D3(BJ) single point of a clean slab, with the search for lower states, in the DFT code (72 atoms): 42 s on one H200.", "HSE06+D3(BJ) states of a free atom in the DFT code (1 atoms): 126 s on 8 vCPUs (AMD EPYC).", "HSE06+D3(BJ) single point of a clean slab, for its band edges, in the DFT code (72 atoms): 19 s on one H200."]}